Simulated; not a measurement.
{"material": "R-3m RbErS₂(0001) on Fd-3m La₂Zr₂O₇(110)", "family": "junctions of semiconductors and insulators", "design": {"substrate": "La2Zr2O7", "film": "RbErS2", "fit": 1}, "method": "One abrupt interface between two stoichiometric slabs in vacuum, at 0 K, with the film strained to the substrate. Indices are on the axes of each space group's standard setting. Each crystal was relaxed beforehand in r²SCAN+rVV10 in VASP. The learned potential PET-MAD ranked its faces and endings, and with D3 chose the arrangement, and but for magnetic metals and some other magnets set the film's thinning and inner displacements and each slab's far face, which DFT holds as they are. r²SCAN+rVV10 in our DFT code (PAW, 480 eV, dipole correction) relaxed up to 6 Å on each side of the interface, and the same atoms of each slab alone, for up to three pairs of endings. The values are those of the pair with the highest work of separation less the cost of its two cuts, which is the potential's less what the bare slabs gain in DFT. Band edges are those of the unstrained bulk crystals in HSE06, plus any spin–orbit shift from r²SCAN in VASP, lined up by the atoms' potentials in each slab's middle, and followed to the interface along any field there.", "check_against_measurements": {"summary": "The valence offsets were compared with published measurements on 103 pairs, whatever face was measured, and the conduction offsets on 40, many of them derived from measured gaps. They were 0.91 and 0.93 eV off (root mean square). Half of the valence offsets were within 0.38 eV, but 19 missed by over 1 eV, and the worst by 3.9 eV. Sorted afterwards, those with a face that is said to be made neutral by a partly filled plane, or with a warning of a field, did no better than predicting no change, and those with a gap of over 6 eV were about 1.2 eV off. The work and the dipole are unchecked. About a fifth of the library was added after this comparison: most of its magnets, ordered alloys and semimetals, every crystal of over 24 atoms, and those with Pr, Nd or a noble gas.", "properties": {"valence offset": {"bar": "missed, with a mean error in a change of 0.92 eV, against a bar of 0.35 and 1.76 for predicting no change", "least_change_taken_as_resolved": "0.95 eV"}, "conduction offset": {"bar": "missed, with a mean error in a change of 0.70 eV, against a bar of 0.35 and 1.42 for predicting no change", "least_change_taken_as_resolved": "0.95 eV"}}}, "known_limit": "Where our DFT code holds a lanthanide's 4f shell in the core, it uses pslibrary's PAW files with an added f projector. That projector was set by agreement with VASP, so a repeat in VASP isn't wholly independent. Our DFT code often warns that a k-mesh, which is shifted off Γ, lacks the crystal's symmetry. For 107 bulk crystals with that warning, the HSE06 gaps were within 0.1 eV of VASP's. Its effect on the slabs is untested.", "warnings": ["The 4f electrons of Er are held in the core, as for a trivalent atom, by pslibrary's PAW files with an added f projector that was set by agreement with VASP.", "Nothing tests how far the two crystals would react in time, or whether this interface could be grown. Other faces, endings or oxygen contents can give very different values."], "caution": "Some of these results are doubtful; see the notes after them.", "substrate": {"formula": "La2Zr2O7", "space_group": "Fd-3m", "lattice_lengths_A": [10.784, 10.784, 10.784], "face": "(110)", "cells_in_the_ending": 1, "outer_planes_before_relaxing": "O₂, LaZr at 0.3 Å, O₂ at 0.7 Å, La₂Zr₂O₆ at 2.2 Å (the cut goes through a plane of O₄, and leaves it partly filled, with O₂)", "on_the_relaxed_bare_face": "each element's outermost atom lies at a depth of 0.0 Å for O, 0.2 Å for La and 0.3 Å for Zr", "hse06_gap_eV": 5.55, "r2scan_rvv10_gap_without_spin_orbit_coupling_eV": 4.49, "spin_orbit_coupling_included": true, "bare_ionisation_energy_eV": 6.65, "bare_electron_affinity_eV": 1.1}, "film": {"formula": "RbErS2", "space_group": "R-3m", "lattice_lengths_A": [3.999, 3.999, 22.825], "face": "(0001)", "cells_in_the_ending": 2, "outer_planes_before_relaxing": "Rb, S₂ at 2.3 Å", "on_the_relaxed_bare_face": "each element's outermost atom lies at a depth of 0.0 Å for Rb, 2.0 Å for S and 3.5 Å for Er", "note": "The lattice lengths are the unstrained crystal's, and the bare levels the strained film's.", "hse06_gap_eV": 3.16, "r2scan_rvv10_gap_without_spin_orbit_coupling_eV": 2.63, "spin_orbit_coupling_included": true, "bare_ionisation_energy_eV": 2.0, "bare_electron_affinity_eV": -1.16}, "fit": "12 cells of RbErS₂(0001) on 2 of La₂Zr₂O₇(110), with [11-20] along [1-10], in 164.5 Å² and 364 atoms; the film is strained by +3.8% and −4.7% in the plane and +0.4% along its normal", "values": {"valence_offset_eV": 2.23, "conduction_offset_eV": -0.16, "work_of_separation_J_per_m2": 0.7, "shortest_distance_across_A": 2.74, "interface_dipole_eV": -2.42, "alignment": "straddling (type I), with the lower conduction edge in RbErS₂ and the higher valence edge in RbErS₂"}, "standard_errors": {}, "definitions": {"valence_offset_eV": "The film's valence edge less the substrate's.", "conduction_offset_eV": "The film's conduction edge less the substrate's.", "work_of_separation_J_per_m2": "The energy to part the interface into two relaxed slabs, with the film still strained.", "shortest_distance_across_A": "The shortest distance between an atom of the substrate and one of the film.", "interface_dipole_eV": "How far joining raises the film's levels against the substrate's, from where a common vacuum level puts them."}, "search": ["the learned potential PET-MAD, with D3's dispersion, relaxed 32 placings, and has a work of separation of 0.70 J/m² for this one", "La₂Zr₂O₇ ends, before relaxing and in one cell of its face, in O₂, LaZr at 0.3 Å, O₂ at 0.7 Å, La₂Zr₂O₆ at 2.2 Å (the cut goes through a plane of O₄, and leaves it partly filled, with O₂)", "RbErS₂(0001) is made neutral by a partly filled outer plane, and ends, before relaxing and in 2 cells of its face, in Rb, S₂ at 2.3 Å", "the potential has no spin, and was given Y in place of Er"], "other_endings": [], "bonding": "shortest distance across 2.74 Å (Rb–O, the film's atom first); contacts within 1.17 times their covalent radii and 0.7 Å of both atoms' shortest: Rb–O 7.9 per nm² at 2.74–3.19 Å, S–Zr 1.2 per nm² at 2.96–3.10 Å, S–La 2.4 per nm² at 2.99–3.58 Å, Rb–Zr 1.2 per nm² at 3.31–3.38 Å, Rb–La 2.4 per nm² at 3.48–3.55 Å", "structure": {"cell_A": [[7.625, 0.0, 0.0], [0.0, 21.567, 0.0], [0.0, 0.0, 56.0]], "symbols": "O O La Zr O O La La Zr Zr O O O O O O O O O O La La Zr Zr O O O O La La Zr Zr O O O O O O O O O O La La Zr Zr O O O O La La Zr Zr O O O O O O O O O O La La Zr Zr O O O O La La Zr Zr O O O O O O O O O O La La Zr Zr O O O O La La Zr Zr O O O O O O O O La Zr O O O O La Zr O O La La Zr Zr O O O O O O O O O O La La Zr Zr O O O O La La Zr Zr O O O O O O O O O O La La Zr Zr O O O O La La Zr Zr O O O O O O O O O O La La Zr Zr O O O O La La Zr Zr O O O O O O O O O O La La Zr Zr O O O O La La Zr Zr O O O O O O O O La Zr O O Rb S S Er Er S S Rb Rb S S Er Er S S Rb Rb S S Er Er S S Rb Rb S S Er Er S S Rb Rb S S Er Er S S Rb Rb S S Er Er S S Rb Rb S S Er Er S S Rb Rb S S Er Er S S Rb Rb S S Er Er S S Rb Rb S S Er Er S S Rb Rb S S Er Er S S Rb Rb S S Er Er S S Rb Rb S S Er Er S S Rb Rb S S Er Er S S Rb Rb S S Er Er S S Rb Rb S S Er Er S S Rb Rb S S Er Er S S Rb Rb S S Er Er S S Rb", "substrate_atoms": 220, "positions_from_the_learned_potential_A": [[5.93, 8.13, 6.7], [1.7, 8.14, 6.69], [3.81, 9.62, 6.92], [7.62, 9.26, 7.02], [1.49, 0.01, 7.25], [6.13, 0.01, 7.24], [1.93, 6.74, 8.7], [5.7, 6.74, 8.69], [1.81, 1.2, 8.86], [5.82, 1.2, 8.86], [3.81, 8.34, 8.73], [0.0, 5.55, 8.85], [0.0, 2.13, 8.79], [3.81, 0.68, 8.57], [0.0, 8.57, 8.85], [3.81, 5.23, 8.78], [1.6, 21.53, 10.38], [2.25, 2.71, 10.24], [5.37, 2.71, 10.23], [6.03, 21.53, 10.39], [7.62, 4.05, 10.54], [3.81, 9.31, 10.77], [7.62, 9.36, 10.76], [3.81, 4.12, 10.54], [6.03, 8.11, 11.02], [5.38, 5.39, 11.05], [2.24, 5.39, 11.05], [1.6, 8.11, 11.03], [5.72, 1.35, 12.58], [1.91, 1.35, 12.58], [5.72, 6.74, 12.58], [1.91, 6.74, 12.58], [0.0, 2.7, 12.58], [3.81, 0.0, 12.58], [3.81, 7.63, 12.58], [0.0, 5.85, 12.58], [3.81, 3.16, 12.58], [0.0, 10.32, 12.58], [5.39, 5.39, 14.16], [6.05, 8.09, 14.16], [1.58, 8.09, 14.16], [2.23, 5.39, 14.16], [3.81, 9.44, 14.49], [0.0, 4.04, 14.49], [3.81, 4.04, 14.49], [0.0, 9.44, 14.49], [2.23, 2.7, 14.82], [1.58, 0.0, 14.82], [6.05, 0.0, 14.82], [5.39, 2.7, 14.82], [1.91, 6.74, 16.4], [5.72, 6.74, 16.4], [1.91, 1.35, 16.4], [5.72, 1.35, 16.4], [3.81, 8.09, 16.4], [0.0, 5.39, 16.4], [0.0, 2.23, 16.4], [3.81, 0.46, 16.4], [0.0, 8.55, 16.4], [3.81, 4.93, 16.4], [1.58, 0.0, 17.98], [2.23, 2.7, 17.98], [5.39, 2.7, 17.98], [6.05, 0.0, 17.98], [0.0, 4.04, 18.3], [3.81, 9.44, 18.3], [0.0, 9.44, 18.3], [3.81, 4.04, 18.3], [6.05, 8.09, 18.63], [5.39, 5.39, 18.63], [2.23, 5.39, 18.63], [1.58, 8.09, 18.63], [5.72, 1.35, 20.21], [1.91, 1.35, 20.21], [5.72, 6.74, 20.21], [1.91, 6.74, 20.21], [0.0, 2.7, 20.21], [3.81, 0.0, 20.21], [3.81, 7.63, 20.21], [0.0, 5.85, 20.21], [3.81, 3.16, 20.21], [0.0, 10.32, 20.21], [5.35, 5.4, 21.76], [6.07, 8.13, 21.74], [1.59, 8.14, 21.74], [2.28, 5.42, 21.76], [3.84, 9.31, 22.01], [7.58, 4.05, 22.24], [3.8, 4.08, 22.28], [0.01, 9.43, 22.1], [2.09, 2.74, 22.51], [1.67, 21.51, 22.42], [5.91, 21.49, 22.39], [5.39, 2.69, 22.48], [1.97, 6.85, 23.9], [5.79, 6.87, 23.94], [1.74, 1.22, 23.91], [5.67, 1.15, 23.92], [3.87, 8.4, 24.09], [0.05, 5.5, 24.03], [7.49, 2.1, 24.12], [3.7, 1.34, 24.42], [0.03, 8.6, 23.95], [3.82, 5.17, 24.07], [1.23, 0.07, 25.54], [5.88, 21.34, 25.44], [3.54, 9.67, 26.12], [7.62, 9.12, 26.0], [6.28, 7.65, 26.08], [1.76, 7.99, 26.0], [5.93, 18.92, 6.7], [1.7, 18.92, 6.69], [3.81, 20.41, 6.92], [7.62, 20.04, 7.02], [1.49, 10.79, 7.25], [6.13, 10.79, 7.24], [1.93, 17.53, 8.7], [5.7, 17.53, 8.69], [1.81, 11.99, 8.86], [5.82, 11.98, 8.86], [3.81, 19.12, 8.73], [0.0, 16.33, 8.85], [0.0, 12.92, 8.79], [3.81, 11.46, 8.57], [0.0, 19.35, 8.85], [3.81, 16.01, 8.78], [1.6, 10.75, 10.38], [2.25, 13.49, 10.24], [5.37, 13.5, 10.23], [6.03, 10.75, 10.39], [7.62, 14.84, 10.54], [3.81, 20.1, 10.77], [7.62, 20.14, 10.76], [3.81, 14.9, 10.54], [6.03, 18.89, 11.02], [5.38, 16.17, 11.05], [2.24, 16.17, 11.05], [1.6, 18.89, 11.03], [5.72, 12.13, 12.58], [1.91, 12.13, 12.58], [5.72, 17.52, 12.58], [1.91, 17.52, 12.58], [0.0, 13.48, 12.58], [3.81, 10.78, 12.58], [3.81, 18.41, 12.58], [0.0, 16.64, 12.58], [3.81, 13.94, 12.58], [0.0, 21.11, 12.58], [5.39, 16.18, 14.16], [6.05, 18.87, 14.16], [1.58, 18.87, 14.16], [2.23, 16.18, 14.16], [3.81, 20.22, 14.49], [0.0, 14.83, 14.49], [3.81, 14.83, 14.49], [0.0, 20.22, 14.49], [2.23, 13.48, 14.82], [1.58, 10.78, 14.82], [6.05, 10.78, 14.82], [5.39, 13.48, 14.82], [1.91, 17.52, 16.4], [5.72, 17.52, 16.4], [1.91, 12.13, 16.4], [5.72, 12.13, 16.4], [3.81, 18.87, 16.4], [0.0, 16.18, 16.4], [0.0, 13.02, 16.4], [3.81, 11.25, 16.4], [0.0, 19.33, 16.4], [3.81, 15.71, 16.4], [1.58, 10.78, 17.98], [2.23, 13.48, 17.98], [5.39, 13.48, 17.98], [6.05, 10.78, 17.98], [0.0, 14.83, 18.3], [3.81, 20.22, 18.3], [0.0, 20.22, 18.3], [3.81, 14.83, 18.3], [6.05, 18.87, 18.63], [5.39, 16.18, 18.63], [2.23, 16.18, 18.63], [1.58, 18.87, 18.63], [5.72, 12.13, 20.21], [1.91, 12.13, 20.21], [5.72, 17.52, 20.21], [1.91, 17.52, 20.21], [0.0, 13.48, 20.21], [3.81, 10.78, 20.21], [3.81, 18.41, 20.21], [0.0, 16.64, 20.21], [3.81, 13.94, 20.21], [0.0, 21.11, 20.21], [5.38, 16.17, 21.75], [6.07, 18.88, 21.76], [1.57, 18.91, 21.74], [2.3, 16.21, 21.76], [3.82, 20.07, 22.01], [7.62, 14.76, 22.29], [3.83, 14.84, 22.26], [7.62, 20.19, 22.06], [2.2, 13.53, 22.57], [1.67, 10.78, 22.43], [5.97, 10.76, 22.45], [5.41, 13.49, 22.58], [1.96, 17.61, 23.9], [5.76, 17.55, 23.85], [1.82, 12.0, 24.0], [5.8, 11.92, 24.06], [3.92, 19.09, 24.08], [0.08, 16.26, 24.03], [7.61, 12.91, 24.17], [3.8, 11.86, 24.55], [0.07, 19.4, 23.95], [3.86, 15.98, 24.04], [1.5, 10.65, 25.45], [6.11, 10.53, 25.47], [4.24, 19.76, 26.37], [0.16, 19.91, 25.92], [6.14, 18.58, 26.02], [1.79, 18.77, 26.01], [2.87, 1.95, 49.31], [2.87, 4.22, 47.22], [4.77, 0.66, 47.25], [2.87, 20.95, 45.78], [4.77, 3.02, 45.71], [2.87, 1.75, 44.23], [4.77, 5.38, 44.24], [4.77, 0.49, 41.92], [2.87, 4.09, 41.92], [4.77, 2.91, 39.57], [2.87, 20.89, 39.57], [4.77, 19.66, 38.1], [2.87, 1.69, 38.1], [4.77, 0.47, 36.63], [2.87, 4.06, 36.63], [2.87, 20.86, 34.28], [4.77, 2.89, 34.28], [2.92, 1.54, 31.96], [4.8, 19.58, 31.87], [2.92, 4.03, 30.61], [4.84, 0.35, 30.44], [2.92, 20.73, 28.88], [4.86, 2.82, 29.09], [2.98, 1.71, 27.03], [2.87, 9.14, 49.31], [2.87, 11.41, 47.22], [4.77, 7.85, 47.25], [2.87, 6.57, 45.78], [4.77, 10.21, 45.71], [2.87, 8.94, 44.23], [4.77, 12.57, 44.24], [4.77, 7.68, 41.92], [2.87, 11.28, 41.92], [4.77, 10.1, 39.57], [2.87, 6.51, 39.57], [4.77, 5.28, 38.1], [2.87, 8.88, 38.1], [4.77, 7.66, 36.63], [2.87, 11.25, 36.63], [2.87, 6.48, 34.28], [4.77, 10.08, 34.28], [2.83, 8.86, 31.94], [4.79, 5.23, 32.1], [2.81, 11.17, 30.32], [4.75, 7.61, 30.5], [2.86, 6.3, 29.1], [4.71, 9.85, 28.86], [4.73, 5.33, 26.9], [2.87, 16.33, 49.31], [2.87, 18.6, 47.22], [4.77, 15.03, 47.25], [2.87, 13.76, 45.78], [4.77, 17.4, 45.71], [2.87, 16.13, 44.23], [4.77, 19.76, 44.24], [4.77, 14.87, 41.92], [2.87, 18.46, 41.92], [4.77, 17.29, 39.57], [2.87, 13.7, 39.57], [4.77, 12.47, 38.1], [2.87, 16.07, 38.1], [4.77, 14.85, 36.63], [2.87, 18.44, 36.63], [2.87, 13.67, 34.28], [4.77, 17.27, 34.28], [2.86, 15.99, 31.95], [4.74, 12.34, 31.88], [2.85, 18.28, 30.41], [4.74, 14.69, 30.42], [2.84, 13.48, 28.94], [4.71, 17.16, 28.83], [2.84, 15.6, 26.75], [6.68, 1.95, 49.31], [6.68, 4.22, 47.22], [0.96, 0.66, 47.25], [6.68, 20.95, 45.78], [0.96, 3.02, 45.71], [6.68, 1.75, 44.23], [0.96, 5.38, 44.24], [0.96, 0.49, 41.92], [6.68, 4.09, 41.92], [0.96, 2.91, 39.57], [6.68, 20.89, 39.57], [0.96, 19.66, 38.1], [6.68, 1.69, 38.1], [0.96, 0.47, 36.63], [6.68, 4.06, 36.63], [6.68, 20.86, 34.28], [0.96, 2.89, 34.28], [6.72, 1.53, 31.98], [0.94, 19.59, 31.88], [6.72, 4.01, 30.64], [1.0, 0.35, 30.44], [6.75, 20.69, 28.7], [1.03, 2.84, 29.13], [6.92, 1.82, 26.93], [6.68, 9.14, 49.31], [6.68, 11.41, 47.22], [0.96, 7.85, 47.25], [6.68, 6.57, 45.78], [0.96, 10.21, 45.71], [6.68, 8.94, 44.23], [0.96, 12.57, 44.24], [0.96, 7.68, 41.92], [6.68, 11.28, 41.92], [0.96, 10.1, 39.57], [6.68, 6.51, 39.57], [0.96, 5.28, 38.1], [6.68, 8.88, 38.1], [0.96, 7.66, 36.63], [6.68, 11.25, 36.63], [6.68, 6.48, 34.28], [0.96, 10.08, 34.28], [6.67, 8.87, 31.93], [1.0, 5.23, 32.09], [6.64, 11.18, 30.26], [0.94, 7.61, 30.45], [6.64, 6.27, 29.18], [0.89, 9.82, 28.71], [0.81, 5.46, 26.88], [6.68, 16.33, 49.31], [6.68, 18.6, 47.22], [0.96, 15.03, 47.25], [6.68, 13.76, 45.78], [0.96, 17.4, 45.71], [6.68, 16.13, 44.23], [0.96, 19.76, 44.24], [0.96, 14.87, 41.92], [6.68, 18.46, 41.92], [0.96, 17.29, 39.57], [6.68, 13.7, 39.57], [0.96, 12.47, 38.1], [6.68, 16.07, 38.1], [0.96, 14.85, 36.63], [6.68, 18.44, 36.63], [6.68, 13.67, 34.28], [0.96, 17.27, 34.28], [6.64, 16.01, 31.92], [0.91, 12.33, 31.9], [6.68, 18.29, 30.33], [0.93, 14.7, 30.45], [6.65, 13.53, 28.93], [0.96, 17.05, 28.96], [6.74, 15.74, 26.75]], "relaxed_positions_A": [[5.93, 8.13, 6.7], [1.7, 8.14, 6.69], [3.81, 9.62, 6.92], [7.62, 9.26, 7.02], [1.49, 0.01, 7.25], [6.13, 0.01, 7.24], [1.93, 6.74, 8.7], [5.7, 6.74, 8.69], [1.81, 1.2, 8.86], [5.82, 1.2, 8.86], [3.81, 8.34, 8.73], [0.0, 5.55, 8.85], [0.0, 2.13, 8.79], [3.81, 0.68, 8.57], [0.0, 8.57, 8.85], [3.81, 5.23, 8.78], [1.6, 21.53, 10.38], [2.25, 2.71, 10.24], [5.37, 2.71, 10.23], [6.03, 21.53, 10.39], [7.62, 4.05, 10.54], [3.81, 9.31, 10.77], [7.62, 9.36, 10.76], [3.81, 4.12, 10.54], [6.03, 8.11, 11.02], [5.38, 5.39, 11.05], [2.24, 5.39, 11.05], [1.6, 8.11, 11.03], [5.72, 1.35, 12.58], [1.91, 1.35, 12.58], [5.72, 6.74, 12.58], [1.91, 6.74, 12.58], [0.0, 2.7, 12.58], [3.81, 0.0, 12.58], [3.81, 7.63, 12.58], [0.0, 5.85, 12.58], [3.81, 3.16, 12.58], [0.0, 10.32, 12.58], [5.39, 5.39, 14.16], [6.05, 8.09, 14.16], [1.58, 8.09, 14.16], [2.23, 5.39, 14.16], [3.81, 9.44, 14.49], [0.0, 4.04, 14.49], [3.81, 4.04, 14.49], [0.0, 9.44, 14.49], [2.23, 2.7, 14.82], [1.58, 0.0, 14.82], [6.05, 0.0, 14.82], [5.39, 2.7, 14.82], [1.91, 6.74, 16.4], [5.72, 6.74, 16.4], [1.91, 1.35, 16.4], [5.72, 1.35, 16.4], [3.81, 8.09, 16.4], [0.0, 5.39, 16.4], [0.0, 2.23, 16.4], [3.81, 0.46, 16.4], [0.0, 8.55, 16.4], [3.81, 4.93, 16.4], [1.58, 0.0, 17.98], [2.23, 2.7, 17.98], [5.39, 2.7, 17.98], [6.05, 0.0, 17.98], [0.0, 4.04, 18.3], [3.81, 9.44, 18.3], [0.0, 9.44, 18.3], [3.81, 4.04, 18.3], [6.05, 8.09, 18.63], [5.39, 5.39, 18.63], [2.23, 5.39, 18.63], [1.58, 8.09, 18.63], [5.72, 1.35, 20.21], [1.91, 1.35, 20.21], [5.72, 6.74, 20.21], [1.91, 6.74, 20.21], [0.0, 2.7, 20.21], [3.81, 0.0, 20.21], [3.81, 7.63, 20.21], [0.0, 5.85, 20.21], [3.81, 3.16, 20.21], [0.0, 10.32, 20.21], [5.35, 5.39, 21.76], [6.08, 8.12, 21.75], [1.59, 8.13, 21.75], [2.28, 5.41, 21.76], [3.84, 9.32, 22.02], [7.58, 4.06, 22.24], [3.8, 4.08, 22.29], [0.02, 9.42, 22.1], [2.09, 2.74, 22.48], [1.67, 21.51, 22.43], [5.92, 21.5, 22.4], [5.4, 2.68, 22.46], [1.97, 6.84, 23.92], [5.79, 6.86, 23.95], [1.74, 1.24, 23.92], [5.68, 1.17, 23.93], [3.88, 8.38, 24.09], [0.05, 5.5, 24.03], [7.5, 2.12, 24.14], [3.71, 1.38, 24.42], [0.04, 8.6, 23.96], [3.82, 5.15, 24.07], [1.24, 0.06, 25.53], [5.87, 21.33, 25.43], [3.58, 9.65, 26.1], [7.63, 9.12, 25.99], [6.26, 7.67, 26.09], [1.77, 7.99, 26.01], [5.93, 18.92, 6.7], [1.7, 18.92, 6.69], [3.81, 20.41, 6.92], [7.62, 20.04, 7.02], [1.49, 10.79, 7.25], [6.13, 10.79, 7.24], [1.93, 17.53, 8.7], [5.7, 17.53, 8.69], [1.81, 11.99, 8.86], [5.82, 11.98, 8.86], [3.81, 19.12, 8.73], [0.0, 16.33, 8.85], [0.0, 12.92, 8.79], [3.81, 11.46, 8.57], [0.0, 19.35, 8.85], [3.81, 16.01, 8.78], [1.6, 10.75, 10.38], [2.25, 13.49, 10.24], [5.37, 13.5, 10.23], [6.03, 10.75, 10.39], [7.62, 14.84, 10.54], [3.81, 20.1, 10.77], [7.62, 20.14, 10.76], [3.81, 14.9, 10.54], [6.03, 18.89, 11.02], [5.38, 16.17, 11.05], [2.24, 16.17, 11.05], [1.6, 18.89, 11.03], [5.72, 12.13, 12.58], [1.91, 12.13, 12.58], [5.72, 17.52, 12.58], [1.91, 17.52, 12.58], [0.0, 13.48, 12.58], [3.81, 10.78, 12.58], [3.81, 18.41, 12.58], [0.0, 16.64, 12.58], [3.81, 13.94, 12.58], [0.0, 21.11, 12.58], [5.39, 16.18, 14.16], [6.05, 18.87, 14.16], [1.58, 18.87, 14.16], [2.23, 16.18, 14.16], [3.81, 20.22, 14.49], [0.0, 14.83, 14.49], [3.81, 14.83, 14.49], [0.0, 20.22, 14.49], [2.23, 13.48, 14.82], [1.58, 10.78, 14.82], [6.05, 10.78, 14.82], [5.39, 13.48, 14.82], [1.91, 17.52, 16.4], [5.72, 17.52, 16.4], [1.91, 12.13, 16.4], [5.72, 12.13, 16.4], [3.81, 18.87, 16.4], [0.0, 16.18, 16.4], [0.0, 13.02, 16.4], [3.81, 11.25, 16.4], [0.0, 19.33, 16.4], [3.81, 15.71, 16.4], [1.58, 10.78, 17.98], [2.23, 13.48, 17.98], [5.39, 13.48, 17.98], [6.05, 10.78, 17.98], [0.0, 14.83, 18.3], [3.81, 20.22, 18.3], [0.0, 20.22, 18.3], [3.81, 14.83, 18.3], [6.05, 18.87, 18.63], [5.39, 16.18, 18.63], [2.23, 16.18, 18.63], [1.58, 18.87, 18.63], [5.72, 12.13, 20.21], [1.91, 12.13, 20.21], [5.72, 17.52, 20.21], [1.91, 17.52, 20.21], [0.0, 13.48, 20.21], [3.81, 10.78, 20.21], [3.81, 18.41, 20.21], [0.0, 16.64, 20.21], [3.81, 13.94, 20.21], [0.0, 21.11, 20.21], [5.38, 16.17, 21.76], [6.07, 18.88, 21.76], [1.57, 18.9, 21.75], [2.3, 16.2, 21.76], [3.82, 20.08, 22.02], [7.64, 14.77, 22.28], [3.84, 14.84, 22.27], [7.62, 20.19, 22.07], [2.2, 13.52, 22.55], [1.67, 10.78, 22.44], [5.97, 10.75, 22.46], [5.43, 13.48, 22.56], [1.96, 17.59, 23.91], [5.77, 17.54, 23.87], [1.82, 12.01, 24.01], [5.81, 11.94, 24.06], [3.92, 19.06, 24.08], [0.08, 16.25, 24.04], [7.62, 12.93, 24.17], [3.81, 11.85, 24.52], [0.06, 19.38, 23.96], [3.86, 15.94, 24.06], [1.52, 10.65, 25.45], [6.11, 10.53, 25.46], [4.23, 19.75, 26.38], [0.16, 19.9, 25.92], [6.13, 18.57, 26.03], [1.79, 18.77, 26.02], [2.85, 1.94, 49.26], [2.85, 4.22, 47.18], [4.76, 0.65, 47.21], [2.85, 20.94, 45.74], [4.76, 3.02, 45.66], [2.85, 1.74, 44.19], [4.76, 5.37, 44.19], [4.76, 0.49, 41.87], [2.85, 4.08, 41.87], [4.76, 2.91, 39.52], [2.85, 20.88, 39.52], [4.76, 19.66, 38.05], [2.85, 1.68, 38.05], [4.76, 0.46, 36.58], [2.85, 4.06, 36.58], [2.85, 20.86, 34.23], [4.76, 2.88, 34.23], [2.91, 1.53, 31.9], [4.78, 19.57, 31.81], [2.9, 4.03, 30.58], [4.82, 0.34, 30.42], [2.91, 20.73, 28.9], [4.84, 2.82, 29.1], [2.95, 1.7, 27.04], [2.85, 9.13, 49.26], [2.85, 11.41, 47.18], [4.76, 7.84, 47.21], [2.85, 6.57, 45.74], [4.76, 10.21, 45.66], [2.85, 8.93, 44.19], [4.76, 12.56, 44.19], [4.76, 7.67, 41.87], [2.85, 11.27, 41.87], [4.76, 10.1, 39.52], [2.85, 6.5, 39.52], [4.76, 5.28, 38.05], [2.85, 8.87, 38.05], [4.76, 7.65, 36.58], [2.85, 11.24, 36.58], [2.85, 6.48, 34.23], [4.76, 10.07, 34.23], [2.81, 8.85, 31.89], [4.78, 5.22, 32.04], [2.79, 11.16, 30.3], [4.73, 7.62, 30.47], [2.84, 6.3, 29.11], [4.69, 9.85, 28.87], [4.72, 5.35, 26.9], [2.85, 16.32, 49.26], [2.85, 18.6, 47.18], [4.76, 15.03, 47.21], [2.85, 13.75, 45.74], [4.76, 17.39, 45.66], [2.85, 16.12, 44.19], [4.76, 19.75, 44.19], [4.76, 14.86, 41.87], [2.85, 18.46, 41.87], [4.76, 17.29, 39.52], [2.85, 13.69, 39.52], [4.76, 12.47, 38.05], [2.85, 16.06, 38.05], [4.76, 14.84, 36.58], [2.85, 18.43, 36.58], [2.85, 13.67, 34.23], [4.76, 17.26, 34.23], [2.84, 15.98, 31.88], [4.71, 12.34, 31.82], [2.83, 18.28, 30.38], [4.72, 14.68, 30.39], [2.81, 13.48, 28.94], [4.69, 17.17, 28.82], [2.78, 15.6, 26.74], [6.67, 1.94, 49.26], [6.67, 4.22, 47.18], [0.95, 0.65, 47.21], [6.66, 20.94, 45.74], [0.95, 3.02, 45.66], [6.66, 1.74, 44.19], [0.95, 5.37, 44.19], [0.95, 0.49, 41.87], [6.66, 4.08, 41.87], [0.95, 2.91, 39.52], [6.67, 20.88, 39.52], [0.95, 19.66, 38.05], [6.66, 1.68, 38.05], [0.95, 0.46, 36.58], [6.66, 4.06, 36.58], [6.66, 20.86, 34.23], [0.95, 2.88, 34.23], [6.71, 1.53, 31.91], [0.93, 19.58, 31.81], [6.71, 4.02, 30.61], [0.99, 0.35, 30.43], [6.73, 20.69, 28.72], [1.01, 2.84, 29.13], [6.89, 1.8, 26.95], [6.67, 9.13, 49.26], [6.67, 11.41, 47.18], [0.95, 7.84, 47.21], [6.66, 6.57, 45.74], [0.95, 10.21, 45.66], [6.66, 8.93, 44.19], [0.95, 12.56, 44.19], [0.95, 7.67, 41.87], [6.66, 11.27, 41.87], [0.95, 10.1, 39.52], [6.67, 6.5, 39.52], [0.95, 5.28, 38.05], [6.66, 8.87, 38.05], [0.95, 7.65, 36.58], [6.66, 11.24, 36.58], [6.66, 6.48, 34.23], [0.95, 10.07, 34.23], [6.65, 8.87, 31.87], [0.99, 5.23, 32.02], [6.62, 11.18, 30.25], [0.92, 7.62, 30.43], [6.63, 6.28, 29.18], [0.86, 9.82, 28.74], [0.79, 5.46, 26.88], [6.67, 16.32, 49.26], [6.67, 18.6, 47.18], [0.95, 15.03, 47.21], [6.66, 13.75, 45.74], [0.95, 17.39, 45.66], [6.66, 16.12, 44.19], [0.95, 19.75, 44.19], [0.95, 14.86, 41.87], [6.66, 18.46, 41.87], [0.95, 17.29, 39.52], [6.67, 13.69, 39.52], [0.95, 12.47, 38.05], [6.66, 16.06, 38.05], [0.95, 14.84, 36.58], [6.66, 18.43, 36.58], [6.66, 13.67, 34.23], [0.95, 17.26, 34.23], [6.62, 16.0, 31.85], [0.89, 12.33, 31.83], [6.66, 18.28, 30.31], [0.91, 14.7, 30.41], [6.63, 13.52, 28.93], [0.94, 17.05, 28.96], [6.71, 15.73, 26.74]], "largest_force_eV_per_A": 0.048}, "notes_on_the_results": {"warnings": ["La₂Zr₂O₇'s bare levels, and so the dipole, are those of its partly filled plane, and may be far from a real surface's. So may the line-up, where the crystals hardly bond.", "Alone, the slab of RbErS₂ has states deep in its gap, as a face that isn't fully reconstructed does. Its bare levels, the dipole and the work may therefore be far from a real surface's, and so may the line-up where the crystals hardly bond.", "The joined cell has rearranged, moving an atom of Rb in RbErS₂ by 4.0 Å, and another search could end elsewhere."]}, "run_times": ["structure search with the learned potential PET-MAD and D3 (364 atoms): 1,046 s on 16 vCPUs (Intel Xeon).", "r²SCAN+rVV10 potentials and edges of a bulk crystal in our DFT code, 2 runs (4 to 22 atoms): 9 to 11 s each on 16 vCPUs (AMD EPYC, Intel Xeon).", "HSE06 band edges of a bulk crystal in our DFT code (22 atoms): 13 s on 60 vCPUs (AMD EPYC).", "HSE06 band edges of a bulk crystal in our DFT code (4 atoms): 19 s on 16 vCPUs (AMD EPYC).", "r²SCAN+rVV10 relaxation of a slab in our DFT code (364 atoms): 1,155 s on 60 vCPUs (Intel Xeon).", "r²SCAN+rVV10 single point of a slab in our DFT code (364 atoms): 586 s on 60 vCPUs (Intel Xeon).", "r²SCAN+rVV10 relaxation of a slab in our DFT code, 2 runs (144 to 220 atoms): 231 to 597 s each on 16 vCPUs (Intel Xeon).", "r²SCAN+rVV10 single point of a slab in our DFT code, 2 runs (144 to 220 atoms): 119 to 512 s each on 16 vCPUs (Intel Xeon)."]}